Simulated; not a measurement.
{"material": "amorphous Si₅₆Mg₄₄ oxynitride with 30% N", "family": "silicate, aluminate and oxynitride glasses", "design": {"Al": 0, "Mg": 44, "Sr": 0, "La": 0, "Y": 0, "Sc": 0, "Ta": 0, "Ti": 0, "nitrogen": 30}, "nominal_atomic_percent": {"Si": 23.76, "Mg": 18.67, "O": 40.3, "N": 17.27}, "method": "One small cell of this glass, which a learned potential quenched from the melt. r²SCAN in the DFT code relaxed the atoms without spin, in a cell whose volume the potential had set, and HSE06 was run on the result. A gap lies between a cell's highest filled and lowest empty levels at Γ, so tail and defect states count. The formation energy is from the elements' crystals and O₂ and N₂ molecules, with no correction. The quench is many orders of magnitude faster than any real melt's, and the glass has no hydrogen or pores, so a deposited film may be denser or lighter. This composition may crystallise, unmix or lose nitrogen when it is really melted.", "check_against_measurements": "None of these values has been checked against measurements.", "atoms_in_the_cell": {"Mg": 15, "N": 14, "O": 34, "Si": 20}, "shows_crystalline_order": false, "formation_energy_ev_per_atom": -2.354, "r2scan_gap_ev": 3.04, "hse06_gap_ev": 3.941, "relaxation": {"converged": true, "steps": 5, "energy_change_ev": -0.136, "largest_force_left_ev_per_angstrom": 0.055}, "structure_from_the_learned_potential": {"cubic_cell_side_angstrom": 10.0, "positions_angstrom": {"Mg": [[4.863, 8.643, 7.717], [0.369, 5.267, 9.149], [7.91, 3.08, 1.525], [0.826, 3.49, 6.903], [9.444, 8.084, 0.651], [0.956, 1.586, 2.048], [2.837, 5.742, 1.237], [3.481, 1.557, 4.461], [4.673, 3.742, 2.116], [6.706, 9.929, 9.59], [3.637, 6.032, 4.787], [7.494, 8.959, 5.372], [8.962, 5.876, 4.871], [1.575, 0.242, 8.505], [2.611, 6.013, 7.594]], "N": [[5.166, 5.214, 5.738], [9.835, 7.368, 2.598], [7.11, 6.69, 4.371], [8.939, 3.902, 8.696], [1.919, 8.712, 4.208], [6.76, 3.191, 7.041], [5.654, 0.637, 7.768], [4.457, 7.424, 3.592], [6.576, 9.295, 3.222], [3.274, 0.304, 6.208], [3.517, 1.912, 8.76], [3.517, 9.326, 9.231], [9.483, 7.889, 5.338], [7.383, 5.908, 7.27]], "O": [[8.516, 5.045, 2.014], [1.945, 4.24, 8.409], [2.865, 6.689, 9.452], [9.469, 9.89, 3.234], [6.367, 4.346, 1.121], [4.983, 2.18, 3.218], [0.622, 6.457, 7.541], [8.756, 8.172, 8.027], [1.007, 8.692, 9.757], [4.008, 0.008, 3.12], [0.499, 1.793, 8.113], [3.079, 4.825, 3.129], [3.514, 3.987, 0.583], [4.457, 4.38, 8.127], [9.532, 2.204, 0.725], [7.951, 1.354, 8.706], [3.17, 7.475, 6.368], [9.154, 4.267, 6.045], [6.299, 8.035, 8.973], [2.466, 1.063, 1.055], [6.054, 7.953, 6.35], [5.199, 0.722, 0.91], [2.118, 4.489, 5.564], [8.113, 6.412, 9.88], [4.311, 2.599, 6.215], [1.787, 2.515, 3.685], [0.451, 4.882, 3.595], [7.254, 1.434, 2.355], [7.786, 0.732, 6.033], [8.131, 9.431, 0.923], [6.456, 6.939, 1.789], [0.903, 5.469, 0.996], [2.777, 7.971, 1.64], [1.139, 9.021, 6.971]], "Si": [[9.997, 5.76, 2.275], [7.512, 7.147, 8.445], [8.073, 4.29, 7.285], [5.513, 0.739, 2.62], [2.543, 8.186, 9.991], [3.326, 3.596, 9.039], [3.305, 8.515, 3.124], [9.293, 2.289, 9.085], [2.447, 8.879, 5.903], [5.218, 3.898, 6.732], [6.106, 7.541, 3.295], [1.87, 4.11, 4.004], [7.047, 1.463, 7.236], [3.701, 0.78, 0.091], [7.24, 5.705, 1.157], [0.205, 8.417, 3.867], [7.984, 9.944, 2.435], [9.984, 7.828, 6.96], [6.342, 6.408, 5.871], [4.185, 1.28, 7.253]]}}, "structure_relaxed_by_dft": {"cubic_cell_side_angstrom": 10.0, "positions_angstrom": {"Mg": [[4.863, 8.626, 7.698], [0.367, 5.264, 9.155], [7.891, 3.069, 1.442], [0.795, 3.511, 6.909], [9.438, 8.106, 0.651], [1.018, 1.686, 2.019], [2.835, 5.752, 1.233], [3.508, 1.549, 4.473], [4.676, 3.742, 2.141], [6.686, 9.922, 9.575], [3.643, 6.066, 4.815], [7.492, 8.996, 5.396], [8.926, 5.853, 4.891], [1.563, 0.222, 8.48], [2.637, 5.99, 7.6]], "N": [[5.159, 5.227, 5.752], [9.841, 7.357, 2.578], [7.107, 6.658, 4.364], [8.948, 3.906, 8.693], [1.919, 8.673, 4.215], [6.752, 3.192, 7.065], [5.671, 0.617, 7.732], [4.46, 7.416, 3.577], [6.555, 9.304, 3.23], [3.272, 0.3, 6.205], [3.52, 1.918, 8.756], [3.502, 9.323, 9.219], [9.468, 7.849, 5.335], [7.4, 5.92, 7.242]], "O": [[8.521, 5.023, 1.988], [1.937, 4.226, 8.427], [2.85, 6.692, 9.459], [9.431, 9.852, 3.256], [6.363, 4.358, 1.101], [5.0, 2.173, 3.236], [0.629, 6.438, 7.541], [8.754, 8.168, 8.017], [1.008, 8.69, 9.766], [3.985, 0.016, 3.109], [0.507, 1.793, 8.137], [3.081, 4.855, 3.142], [3.517, 3.992, 0.595], [4.424, 4.411, 8.123], [9.562, 2.218, 0.733], [7.94, 1.38, 8.748], [3.179, 7.477, 6.38], [9.132, 4.252, 6.046], [6.305, 8.026, 8.967], [2.471, 1.052, 1.053], [6.031, 7.962, 6.308], [5.2, 0.728, 0.905], [2.102, 4.506, 5.564], [8.129, 6.415, 9.877], [4.311, 2.601, 6.22], [1.821, 2.535, 3.681], [0.445, 4.878, 3.598], [7.262, 1.446, 2.34], [7.858, 0.752, 6.081], [8.117, 9.439, 0.927], [6.473, 6.951, 1.78], [0.908, 5.428, 1.004], [2.759, 7.967, 1.644], [1.133, 8.997, 6.96]], "Si": [[9.998, 5.743, 2.272], [7.518, 7.137, 8.439], [8.061, 4.292, 7.295], [5.503, 0.727, 2.618], [2.541, 8.188, 9.996], [3.328, 3.598, 9.044], [3.309, 8.517, 3.115], [9.301, 2.301, 9.09], [2.444, 8.874, 5.91], [5.221, 3.908, 6.741], [6.115, 7.533, 3.299], [1.881, 4.126, 4.01], [7.06, 1.469, 7.249], [3.697, 0.776, 0.078], [7.249, 5.713, 1.155], [0.196, 8.393, 3.874], [7.966, 9.952, 2.443], [9.982, 7.803, 6.953], [6.337, 6.42, 5.869], [4.197, 1.275, 7.253]]}}, "run_times": ["a learned potential's quench at 7 K/ps in LAMMPS, 4 melts to a run, 4 runs (396 to 403 atoms): 3,440 to 5,060 s each on 4 vCPUs (AMD EPYC, Intel Xeon).", "a learned potential's quench of 6 small cells in LAMMPS (80 atoms): 235 s on 4 vCPUs (AMD EPYC).", "r²SCAN relaxation, 6 runs (80 to 83 atoms): 13 to 58 s each on 16 vCPUs (AMD EPYC, Intel Xeon).", "r²SCAN single point, 6 runs (80 to 83 atoms): 5 to 10 s each on 16 vCPUs (AMD EPYC, Intel Xeon).", "HSE06 single point, 6 runs (80 to 83 atoms): 14 to 28 s each on 16 vCPUs (AMD EPYC, Intel Xeon)."]}